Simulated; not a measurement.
{"material": "Pm-3m CoAl(110) on F-43m GaAs(110)", "family": "metals on semiconductors and insulators", "design": {"substrate": "GaAs", "film": "CoAl", "fit": 1}, "method": "One abrupt interface between two stoichiometric slabs in vacuum, at 0 K, with the film strained to the substrate. Indices are on the axes of each space group's standard setting. Each crystal was relaxed beforehand in r²SCAN+rVV10 in VASP. The learned potential PET-MAD ranked its faces and endings, and with D3 chose the arrangement, and but for magnetic metals and some other magnets set the film's thinning and inner displacements and each slab's far face, which DFT holds as they are. r²SCAN+rVV10 in our DFT code (PAW, 480 eV, dipole correction) relaxed up to 6 Å on each side of the interface, and the same atoms of each slab alone, for up to three pairs of endings. The values are those of the pair with the highest work of separation less the cost of its two cuts, which is the potential's less what the bare slabs gain in DFT. Band edges are those of the unstrained bulk crystals in HSE06, plus any spin–orbit shift from r²SCAN in VASP, lined up by the atoms' potentials in each slab's middle, and followed to the interface along any field there.", "check_against_measurements": {"summary": "The barriers were compared with published measurements on 249 pairs, whatever face was measured and with a pair's two barriers related by its measured gap, and were 0.45 eV off for electrons and 0.53 for holes (root mean square), with the largest misses on wide gaps. Their differences between two substrates under one metal beat predicting none, though for electrons only narrowly without the gaps of over 5 eV, but those between two metals on one substrate didn't: they were 0.44 eV off against 0.38, though 70% of those measured at 0.2 eV or more had the right sign. The works were compared with those of 62 pairs, mostly from liquid drops on ceramics or glass and then raised by 28% (the median by which the solid metals' calculated surface energies exceed their liquids' measured surface tensions), and were 0.76 J/m² too high on average, most of all on nitrides, SiC and diamond, and their differences were worse than predicting none (1.04 against 0.54 J/m²). The dipole is unchecked. Where two metals' barriers were calculated to differ by 0.65 eV or more, the measured difference was typically a third of that, so a ranking of metals is the calculation's, and may not hold in real contacts. The 25 electron barriers that were calculated at 0.6 eV or less, with 1.5 eV or more for holes, were 0.5 eV too low on average. About a fifth of the library was added after this comparison: most of its magnets, ordered alloys and semimetals, every crystal of over 24 atoms, and those with Pr, Nd or a noble gas. Eleven electron barriers with those metals, seven of them Cr's, were then 0.77 eV off, or 0.43 without Cr on BN, which was 2.2 eV too low. Three more were stopped unfinished.", "properties": {"electron barrier": {"bar": "missed, with an error in a change of substrate of 0.63 eV, against a bar of 0.40 and 1.31 for predicting no change", "least_change_taken_as_resolved": "0.65 eV"}, "hole barrier": {"bar": "missed, with an error in a change of substrate of 0.80 eV, against a bar of 0.40 and 1.71 for predicting no change", "least_change_taken_as_resolved": "0.8 eV"}}, "failed": {"a barrier's change between two metals on one substrate": "an error of 0.44 eV, against a bar of 0.40 and 0.38 for predicting no change", "work of separation": "an error in a change of 1.04 J/m², against a bar of 0.45 and 0.54 for predicting no change"}}, "known_limit": "Against measurements of liquid metals on crystals with a gap, this method's works of separation did worse than predicting no change. They are those of ideal, clean faces, and can be many times the measured ones, above all on diamond, SiC and nitrides. Our DFT code often warns that a k-mesh, which is shifted off Γ, lacks the crystal's symmetry. For 107 bulk crystals with that warning, the HSE06 gaps were within 0.1 eV of VASP's. Its effect on the slabs is untested.", "warnings": ["Nothing tests how far the two crystals would react in time, or whether this interface could be grown. Other faces, endings or oxygen contents can give very different values."], "caution": "Some of these results are doubtful; see the notes after them.", "substrate": {"formula": "GaAs", "space_group": "F-43m", "lattice_lengths_A": [5.65, 5.65, 5.65], "face": "(110)", "cells_in_the_ending": 1, "outer_planes_before_relaxing": "GaAs, GaAs at 2.0 Å", "on_the_relaxed_bare_face": "each element's outermost atom lies at a depth of 0.0 Å for As and 0.7 Å for Ga", "hse06_gap_eV": 1.31, "r2scan_rvv10_gap_without_spin_orbit_coupling_eV": 1.02, "spin_orbit_coupling_included": true, "bare_ionisation_energy_eV": 5.17, "bare_electron_affinity_eV": 3.86}, "film": {"formula": "CoAl", "space_group": "Pm-3m", "lattice_lengths_A": [2.817, 2.817, 2.817], "face": "(110)", "cells_in_the_ending": 1, "outer_planes_before_relaxing": "CoAl, CoAl at 2.0 Å", "on_the_relaxed_bare_face": "each element's outermost atom lies at a depth of 0.0 Å for Al and 0.2 Å for Co", "note": "The lattice lengths are the unstrained crystal's, and the bare levels the strained film's.", "bare_work_function_eV": 5.0}, "fit": "2 cells of CoAl(110) on 1 of GaAs(110), with [1-10] along [1-10], in 22.6 Å² and 48 atoms; the film is strained by +0.3% and +0.3% in the plane and +0.1% along its normal", "values": {"electron_barrier_eV": 0.28, "hole_barrier_eV": 1.02, "work_of_separation_J_per_m2": 1.94, "shortest_distance_across_A": 2.36, "interface_dipole_eV": 0.85}, "standard_errors": {"electron_barrier_eV": 0.2, "hole_barrier_eV": 0.2, "interface_dipole_eV": 0.2}, "definitions": {"electron_barrier_eV": "The substrate's conduction edge less the Fermi level.", "hole_barrier_eV": "The Fermi level less the substrate's valence edge.", "work_of_separation_J_per_m2": "The energy to part the interface into two relaxed slabs, with the film still strained.", "shortest_distance_across_A": "The shortest distance between an atom of the substrate and one of the film.", "interface_dipole_eV": "How far joining raises the film's levels against the substrate's, from where a common vacuum level puts them.", "standard_errors": "Rough allowances for tied endings, a field in a slab, charge in r²SCAN's bands or a semimetal's gap on the k-mesh. They aren't statistical, and leave out the method's own error."}, "search": ["the learned potential PET-MAD, with D3's dispersion, relaxed 32 placings, and has a work of separation of 1.99 J/m² for this one", "GaAs ends, before relaxing and in one cell of its face, in GaAs, GaAs at 2.0 Å", "CoAl ends, before relaxing and in one cell of its face, in CoAl, CoAl at 2.0 Å"], "other_endings": [], "bonding": "shortest distance across 2.36 Å (Co–As, the film's atom first); contacts within 1.17 times their covalent radii and 0.7 Å of both atoms' shortest: Co–As 8.9 per nm² at 2.36–2.58 Å, Co–Ga 4.4 per nm² at 2.50 Å, Al–As 4.4 per nm² at 2.61 Å, Al–Ga 8.9 per nm² at 2.68–2.70 Å", "structure": {"cell_A": [[3.995, 0.0, 0.0], [0.0, 5.65, 0.0], [0.0, 0.0, 48.0]], "symbols": "Ga As Ga As Ga As Ga As Ga As Ga As Ga As Ga As Ga As Ga As Ga As Ga As Co Al Co Al Co Al Co Al Co Al Co Al Co Al Co Al Co Al Co Al Co Al Co Al", "substrate_atoms": 24, "positions_from_the_learned_potential_A": [[1.99, 2.42, 7.53], [3.99, 1.23, 6.86], [3.99, 0.01, 9.01], [1.99, 4.25, 9.11], [2.0, 2.81, 11.11], [3.99, 1.39, 11.08], [0.0, 0.0, 13.09], [2.0, 4.24, 13.09], [2.0, 2.82, 15.09], [0.0, 1.41, 15.09], [0.0, 0.0, 17.09], [2.0, 4.24, 17.09], [2.0, 2.82, 19.08], [0.0, 1.41, 19.08], [0.0, 0.0, 21.08], [2.0, 4.24, 21.08], [2.0, 2.82, 23.08], [0.0, 1.41, 23.08], [0.0, 0.0, 25.06], [2.0, 4.25, 25.08], [1.97, 2.81, 27.04], [3.98, 1.41, 27.07], [0.17, 0.01, 29.02], [2.14, 4.06, 29.17], [3.71, 2.87, 40.99], [1.71, 4.28, 41.14], [1.71, 2.87, 39.06], [3.71, 4.28, 39.1], [3.71, 2.87, 37.1], [1.71, 4.28, 37.11], [1.71, 2.87, 35.12], [3.71, 4.28, 35.13], [3.71, 2.86, 33.18], [1.71, 4.29, 33.13], [1.71, 2.92, 31.19], [3.7, 4.24, 31.24], [3.71, 0.04, 40.99], [1.71, 1.46, 41.14], [1.71, 0.04, 39.06], [3.71, 1.46, 39.1], [3.71, 0.04, 37.1], [1.71, 1.46, 37.11], [1.71, 0.05, 35.12], [3.71, 1.46, 35.13], [3.7, 0.06, 33.15], [1.71, 1.45, 33.1], [1.62, 0.04, 31.05], [3.68, 1.52, 31.14]], "relaxed_positions_A": [[1.99, 2.42, 7.53], [3.99, 1.23, 6.86], [3.99, 0.01, 9.01], [1.99, 4.25, 9.11], [2.0, 2.81, 11.11], [3.99, 1.39, 11.08], [0.0, 0.0, 13.09], [2.0, 4.24, 13.09], [2.0, 2.82, 15.09], [0.0, 1.41, 15.09], [0.0, 0.0, 17.09], [2.0, 4.24, 17.09], [2.0, 2.82, 19.08], [0.0, 1.41, 19.08], [0.0, 0.0, 21.08], [2.0, 4.24, 21.08], [2.0, 2.82, 23.08], [0.0, 1.41, 23.08], [0.02, -0.01, 25.07], [2.01, 4.24, 25.08], [2.0, 2.8, 27.05], [4.0, 1.4, 27.06], [0.22, -0.01, 29.02], [2.16, 4.07, 29.16], [3.69, 2.87, 41.02], [1.69, 4.29, 41.17], [1.69, 2.87, 39.09], [3.69, 4.29, 39.13], [3.69, 2.87, 37.13], [1.69, 4.29, 37.14], [1.69, 2.87, 35.14], [3.69, 4.29, 35.15], [3.7, 2.86, 33.19], [1.69, 4.29, 33.15], [1.69, 2.93, 31.17], [3.69, 4.25, 31.27], [3.69, 0.05, 41.02], [1.69, 1.46, 41.17], [1.69, 0.05, 39.09], [3.69, 1.46, 39.13], [3.69, 0.05, 37.13], [1.69, 1.46, 37.14], [1.69, 0.05, 35.13], [3.69, 1.46, 35.16], [3.68, 0.06, 33.16], [1.69, 1.46, 33.11], [1.62, 0.05, 31.09], [3.67, 1.52, 31.15]], "largest_force_eV_per_A": 0.01}, "notes_on_the_results": {"warnings": ["The Fermi level has reached r²SCAN's own conduction band, whose carriers hold it back, so the barriers are less sure. The edges are read just behind the relaxed atoms."]}, "run_times": ["structure search with the learned potential PET-MAD and D3 (48 atoms): 94 s on 16 vCPUs (AMD EPYC).", "r²SCAN+rVV10 potentials and edges of a bulk crystal in our DFT code (2 atoms): 9 s on 16 vCPUs (Intel Xeon).", "HSE06 band edges of a bulk crystal in our DFT code (2 atoms): 11 s on 16 vCPUs (Intel Xeon).", "r²SCAN+rVV10 relaxation of a slab in our DFT code, 3 runs (24 to 48 atoms): 23 to 184 s each on 16 vCPUs (AMD EPYC, Intel Xeon).", "r²SCAN+rVV10 single point of a slab in our DFT code, 3 runs (24 to 48 atoms): 21 to 155 s each on 16 vCPUs (AMD EPYC, Intel Xeon)."]}